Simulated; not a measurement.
{"formula": "Ti5SiSb3", "space_group": "P6_3/mcm", "property": "Bader charges", "method": {"name": "r²SCAN, with Bader's analysis of the density", "program": "our DFT code", "known_error": "In our tests on over 100 crystals, our DFT code's and VASP's mean charges of an element differed by 0.01 e in the median, and by about 0.3 e at most, in perchlorates, where our DFT code's match a calculation with all the electrons."}, "notes": ["Sites are numbered by element in the order of the structure's list, and are given only where an element's atoms differ by 0.05 e or more.", "A Bader charge is not an oxidation state: in a salt it's usually smaller, and in an alloy it also counts how the atoms share the space.", "Our own script averages the atoms' charges, and gives any maximum of the density on a bond between two like atoms of a non-metal or metalloid to those atoms.", "Electrons between the atoms, as in an electride, count as an atom's unless the density has a maximum there.", "The values leave out spin–orbit coupling."], "structure": {"cell": {"a": 8.185, "c": 5.476}, "sites": [["Ti", "4d", "1/3", "2/3", 0], ["Ti", "6g", 0.2606, 0, 0.25], ["Si", "2b", 0, 0, 0], ["Sb", "6g", 0.6057, 0, 0.25]], "relaxed_in": "r²SCAN", "starting_structure": "a guess, made by putting other elements into another crystal's structure, and relaxing or resizing it with learned potentials"}, "values": {"mean_charges_e": {"Ti": 1.11, "Si": -1.25, "Sb": -1.44}, "charges_of_unlike_sites_e": {"Ti1": 0.99, "Ti2": 1.19}, "mean_basin_volumes_Å3": {"Ti": 11.6, "Si": 19.2, "Sb": 27.2}}, "ground_state": {"method": "r²SCAN", "program": "our DFT code", "energy_above_hull_meV_per_atom": 13, "magnetic_order": "none"}, "run_times": {"this_property": ["Our DFT code, r²SCAN single point with Bader charges (18 atoms, 324 k-points): 48 s on 4 vCPUs (Intel Xeon)."]}}